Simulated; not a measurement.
{"film": "amorphous InGaZnO₄ (cooled at 270 K/ps)", "defect": "one F in place of an O", "series": "F atoms in place of O in amorphous InGaZnO₄ (cooled at 270 K/ps), from site to site", "method": "Plane-wave PAW DFT in our DFT code, at the one k-point (¼, ¼, ¼) and at the film's own fixed lattice. r²SCAN found the structures, with the middle of a smooth cutoff at 330 eV in the searches and then at 540 eV. HSE06, DD-PBE0 and HISS are single points at those structures, at 510 eV. DD-PBE0 has 1/ε∞ = 0.279 of exact exchange, by the film's calculated ε∞, and HISS is a double range-separated hybrid. An even number of electrons was relaxed without spin, and then tested for a lower magnetic state in r²SCAN, but not in the hybrids. \"HSE06, relaxed\" is no single point, but has each structure converged again in HSE06. At each charge DFT relaxed starting structures about the site. Where a first round of those gave a form of the wanted sort, with an even number of electrons, a learned potential proposed more. The lowest form of that sort was taken, which needn't be the lowest in the cell. Where hops were searched, it then settled, step by step, into any lower minimum that it reaches with its charge kept, either over less than 0.2 eV or, if that minimum is no hop away, by a way no higher than its lowest hop. The film wasn't annealed about it. At +1 it's the ion F⁻ at the chosen O's site, or within 2.5 Å of it. At −1, r²SCAN searched for a form that traps two further electrons on metals, of which one lies within 4.2 Å of that site or of the ion. Where there is none, or the level (+1/−1) lies over the conduction edge, it's a shallow donor as far as this search shows, and any such trap is at most metastable. Its starts had the ion at or beside its site, so that form and level are for an ion that has had no time to diffuse away. Parting into a neutral vacancy and a distant ion is often lower, and is estimated apart, where both were calculated. That adds the vacancy's formation energy to that of the added ion that is its cell's lowest in r²SCAN, with no interaction or barrier. Charge 0 wasn't searched, since all three traps of one electron that we tested gave it to the band in a larger cell. A hop moves the defect by over 1.5 Å, or changes which anions are bonded to each other. It keeps its charge all the way, and in r²SCAN has a barrier back of at least 0.15 eV. Ways on which the charge leaves for a band weren't aimed at, and don't count. A move of under 2.5 Å counts only if the ion both loses a metal and gains one. Changing places with an O was hardly searched. A hop may only cross the void that it's in, and leaving that can take several times as much, so the lowest doesn't show how mobile it is. Its hops were aimed at places between the film's atoms. Most leave its own site vacant, though an O may move in. Those by way of a second vacancy, which may be far lower, weren't searched. A hop's barrier is r²SCAN's highest saddle over the start, with no zero-point energy or correction for images. Where it has several, those within 0.1 eV of that one were tested too, and some lower ones, as where its prefactor is large. Its rate adds the waiting time over any of them that lengthens the wait by a quarter or more in some method. An untested one may still be the slowest. A rate is along that one way, and counts no time in any minimum but the start. A hop's end may fall further. A single hop may be undone, so these aren't the activation energies of diffusion. Climbing-image nudged elastic bands (NEBs) ran towards the likeliest neighbouring minima. A saddle was sought at each hump, and any that converged was relaxed down both sides, until saddles, or NEBs with no hump, joined the two ends, or a few rounds had run. The lowest hops found are given, with each sort of end in turn. Rates are from harmonic transition-state theory with quantum modes and no thermal expansion, times Skodje and Truhlar's tunnelling factor for a parabolic barrier. A prefactor is one saddle's rate divided by exp(−barrier/kT), so it includes the zero-point energy, which the barrier leaves out. Every method's rate has r²SCAN's prefactor, in which any other mode within 15 cm⁻¹ of zero counts as 15. The modes are the whole cell's, at the lower cutoff. Structures and charges are r²SCAN's. A way that was still unjoined after a few rounds of NEBs was dropped, unless those put it under every joined hop, in which case more were run. In, Ga and Zn count as bonded to O, F or N within 2.65, 2.35 and 2.5 Å, and to Cl within 0.35 more. Two anions are bonded within 2.1 Å, or 2.3 with Cl. A metal's count of O leaves out an added O₂. Its bond to O is broken or made if it passes that length by 0.15 Å on both sides.", "film's_making": "The film is modelled by 8 cubic, periodic and stoichiometric cells of 168 atoms, with no surface and no hydrogen of their own. A learned potential cooled each from a melt, at 270 K/ps from 1,900 to 700 K, at no pressure. r²SCAN relaxed the cells to zero pressure, though a cube keeps a shear stress of about 1 GPa, and aged them: it put a vacancy (neutral, and +2) or a proton at each O, or a hydride beside each metal atom, relaxed, undid that and relaxed again, and kept any form that was over 0.04 eV lower with no O–O or metal–metal bond. A wider search can still find lower ones. A sputtered or ALD film isn't made so, and its structure may differ.", "known_errors": "At 14 sites of seven such defects in two compositions, r²SCAN's search was repeated with about twice the starts and paths. Two, of F and Cl in an O's place, found lower starts and hadn't ended. Of the others' 14 lowest barriers, eight stayed within 0.05 eV, and six fell, by 3 to 23%, so a lower hop is often missed. Converged again in cells four times as large, in r²SCAN at the lower cutoff, 13 barriers moved by 0.06 eV (root mean square; 4% of their mean), and one of them by about 20%. Another, which moves 26 atoms, didn't converge there. At the same structures, 94 r²SCAN barriers, none of them O₂'s, differed in VASP by 0.05 eV (root mean square; 4% of their mean), and the oxide ion's by 9%. Against the RPA at the same structures, 131 barriers of F, Cl, N₂ and the oxide ion differed by 8% in r²SCAN, 4% in HSE06, 5% in DD-PBE0 and 14% in HISS (root mean squares, over their mean of 1.3 eV). These defects' prefactors weren't tested, and nor was the harmonic approximation.", "lab_check": "We know of no measured barrier or rate that is surely this defect's, so these values are unchecked.", "cell": {"atoms": "In24 Ga24 Zn24 O96", "side_Å": 12.96, "film's_density_g/cm³": 5.75}, "site": "cell 8, site 107 (GaZn3), an O that was chosen at random, apart from its cell's others", "charges": [{"charge": "+1", "start": {"it_is": "a fluoride ion", "its_anions": [{"atom": "F", "its_metals_(and_how_many_O_each_has)": "Ga at 1.92 Å (3 O), Zn at 2.16 Å (3 O), Zn at 2.17 Å (3 O)", "Bader_charge_e": -0.8}]}, "search": "18 relaxations at neighbouring places, 16 NEBs and 16 saddles, some of which may be the same", "hops": [{"hop": "F moves to another place", "its_move_Å": 3.15, "its_metals": {"kept": "none", "lost": "GaZn2", "gained": "InZn2"}, "from_its_site_at_the_start_and_the_end_Å": [0.4, 2.8], "an_O_ends_within_1_Å_of_where_it_was": false, "saddles_on_the_way": 1, "film's_change": {"furthest_move": "F by 3.15 Å", "move_over_0.5_Å": "1 F, 2 Zn, 6 O, 1 Ga and 1 In", "bonds_broken": "3 Zn–O", "bonds_made": "1 Ga–O and 2 Zn–O"}, "saddle": {"its_unstable_mode_moves_most": "F", "its_anions": [{"atom": "F", "its_metals_(and_how_many_O_each_has)": "Zn at 1.91 Å (3 O), Zn at 1.95 Å (4 O)", "Bader_charge_e": -0.79}], "atoms_within_3.5_Å_of_the_moving_F_xyz": "F 0.00 0.00 0.00; Zn -0.97 -1.58 0.43; Zn 0.72 1.60 -0.84; O 1.25 0.51 -2.35; O 0.16 2.58 1.15; O 0.77 0.40 2.78; O -2.74 -1.09 -0.05; Ga 1.60 1.77 1.88; O 2.62 1.73 0.13; O -0.46 -2.29 2.12; O -0.94 -2.41 -1.84; Zn 1.37 -1.41 2.65; O 1.82 -2.56 1.07; In -2.49 -1.02 -2.16", "imaginary_wavenumber_cm⁻¹": 52}, "end": {"it_is": "a fluoride ion", "its_anions": [{"atom": "F", "its_metals_(and_how_many_O_each_has)": "Zn at 2.00 Å (4 O), Zn at 2.02 Å (3 O), In at 2.40 Å (5 O)", "Bader_charge_e": -0.79}]}, "end_over_the_start_eV": {"r²SCAN": 0.41, "HSE06": 0.57, "DD-PBE0": 0.63, "HISS": 0.91, "HSE06, relaxed": 0.57}, "barrier_eV": {"r²SCAN": 0.64, "HSE06": 0.67, "DD-PBE0": 0.7, "HISS": 0.8, "HSE06, relaxed": 0.68}, "barrier's_range_across_methods": {"eV": 0.16, "percent_of_their_mean": 23}, "repeats": [{"method": "Exact exchange with RPA correlation in our DFT code, on r²SCAN's orbitals, with a screening cutoff of 200 eV and at the same k-point and structures. The program warns of so coarse a mesh, but in one InGaZnO₄ cell a 2×2×2 one moved a level and two barriers of vacancies or H by under 0.01 eV (about 1% of a barrier).", "barrier_eV": 0.69}], "zero-point_change_eV": -0.05, "rates": {"100 °C": {"prefactor_THz": 210.0, "log10_of_the_rate_per_second": {"r²SCAN": 5.6, "HSE06": 5.3, "DD-PBE0": 4.9, "HISS": 3.5, "HSE06, relaxed": 5.1}, "range_in_decades": 2.1}, "250 °C": {"prefactor_THz": 180.0, "log10_of_the_rate_per_second": {"r²SCAN": 8.0, "HSE06": 7.8, "DD-PBE0": 7.5, "HISS": 6.5, "HSE06, relaxed": 7.7}, "range_in_decades": 1.5}, "400 °C": {"prefactor_THz": 170.0, "log10_of_the_rate_per_second": {"r²SCAN": 9.4, "HSE06": 9.2, "DD-PBE0": 9.0, "HISS": 8.2, "HSE06, relaxed": 9.1}, "range_in_decades": 1.2}}, "notes": ["In HISS there is little or no barrier back, so the end wouldn't last."]}], "barriers_of_the_other_hops_that_were_found,_in_r²SCAN_at_the_lower_cutoff_eV": [1.69, 1.75], "notes": ["r²SCAN's search also met a minimum 0.14 eV under the start, with the defect 2.6 Å away and 5 of the atoms moved by over 0.5 Å."]}], "note_on_the_runs": "A run of rough relaxations has up to four, with the time of all and the steps of the longest.", "run_times": ["rough r²SCAN relaxations of a search, in our DFT code, 5 runs (168 atoms): 621 to 1,067 s each on 4 vCPUs (AMD EPYC, Intel Xeon).", "rough r²SCAN bands, with their saddles and descents, in our DFT code, 16 runs (168 atoms): 340 to 4,590 s each on 4 vCPUs (AMD EPYC, Intel Xeon).", "r²SCAN saddle search and single point, in our DFT code (168 atoms): 300 s on 8 vCPUs (AMD EPYC).", "single points in HSE06, DD-PBE0, HISS, with the search for lower states, in our DFT code, 2 runs (168 atoms): 45 to 61 s each on one H100.", "HSE06 saddle search and single point, in our DFT code (168 atoms): 39 s on one H100.", "r²SCAN relaxation and single point, in our DFT code (168 atoms): 246 s on 8 vCPUs (AMD EPYC).", "HSE06 relaxation and single point, in our DFT code (168 atoms): 24 s on one H100.", "the whole cell's rough r²SCAN force constants, by finite differences, in our DFT code, 2 runs (168 atoms): 210 to 232 s each on one H100.", "single point with r²SCAN, then the RPA, in our DFT code, 2 runs (168 atoms): 97 to 107 s each on one H100."]}